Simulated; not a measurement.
{"series": "Adsorption of iPrOH on H-ended (100) faces", "what_changes": "the semiconductor", "about": "These values are gathered from the members' own records, and the series may have further members that aren't given here. A pair of members is compared in the methods that have both. The methods disagree on it if two put it in opposite orders, each by more than any stated margin, and it's otherwise too close to tell if one is within that margin. Signs are counted likewise. A percentage is null where the mean size is within the margin. Agreement between methods doesn't show that they're right.", "quantities": [{"quantity": "adsorption energy, in eV", "methods_and_checks": ["Plane-wave PAW DFT, with one adsorbate in a periodic slab's cell. A learned potential proposed the poses, r²SCAN+rVV10 relaxed the best, and the other functionals took its lowest structure, which they relaxed again on metals and left as it was elsewhere, so another form may be lower in them. Each value is for the lowest structure found in which the adsorbate stays whole, counted from the clean slab and the free adsorbate, and is negative for binding. A member that reacted in every start, or in effect in its lowest structure, is missing. Reactions weren't searched for and no barrier was calculated, so a member with no remark on a lower product may be only metastable too. Members can also differ in their cell, as each one's coverage shows, and unlike surfaces in their slab's thickness and in how fully they're ended."], "members": [{"member": "diamond(100)-(2×1), with one H on each dimer atom", "note": "1.0 per nm²; no bond to the surface; its class is unchecked against measurements", "r²SCAN+rVV10": -0.32, "rev-vdW-DF2": -0.26, "RPBE-D3": -0.31, "HSE06-D3": -0.3, "ωB97M-V": -0.36}, {"member": "Si(100)-(2×1), with one H on each dimer atom", "note": "0.8 per nm²; no bond to the surface; its class is unchecked against measurements", "r²SCAN+rVV10": -0.35, "rev-vdW-DF2": -0.32, "RPBE-D3": -0.29, "HSE06-D3": -0.37, "ωB97M-V": -0.43}, {"member": "Si₀.₅Ge₀.₅(100)-(2×1), with one H on each dimer atom", "note": "0.8 per nm²; no bond to the surface; its class is unchecked against measurements", "r²SCAN+rVV10": -0.37, "rev-vdW-DF2": -0.33, "RPBE-D3": -0.3, "HSE06-D3": -0.39, "ωB97M-V": -0.44}, {"member": "Ge(100)-(2×1), with one H on each dimer atom", "note": "0.8 per nm²; no bond to the surface; its class is unchecked against measurements", "r²SCAN+rVV10": -0.37, "rev-vdW-DF2": -0.32, "RPBE-D3": -0.31, "HSE06-D3": -0.4, "ωB97M-V": -0.44}], "agreement": {"margin": 0.05, "all methods": {"on_each_member's_sign": {"agree": 4, "disagree": 0}, "on_each_pair's_order": {"agree": 0, "disagree": 0, "too_close_to_tell": 6}}, "rev-vdW-DF2 against r²SCAN+rVV10": {"on_each_member's_sign": {"agree": 4, "disagree": 0}, "on_each_pair's_order": {"agree": 0, "disagree": 0, "too_close_to_tell": 6}, "mean_difference": 0.045, "mean_absolute_difference_as_percent_of_the_mean_size": 12.8, "mean_absolute_difference_in_changes_between_members_as_percent_of_their_mean_size": null}, "RPBE-D3 against r²SCAN+rVV10": {"on_each_member's_sign": {"agree": 4, "disagree": 0}, "on_each_pair's_order": {"agree": 0, "disagree": 0, "too_close_to_tell": 6}, "mean_difference": 0.05, "mean_absolute_difference_as_percent_of_the_mean_size": 14.2, "mean_absolute_difference_in_changes_between_members_as_percent_of_their_mean_size": null}, "HSE06-D3 against r²SCAN+rVV10": {"on_each_member's_sign": {"agree": 4, "disagree": 0}, "on_each_pair's_order": {"agree": 0, "disagree": 0, "too_close_to_tell": 6}, "mean_difference": -0.0125, "mean_absolute_difference_as_percent_of_the_mean_size": 6.4, "mean_absolute_difference_in_changes_between_members_as_percent_of_their_mean_size": null}, "ωB97M-V against r²SCAN+rVV10": {"on_each_member's_sign": {"agree": 4, "disagree": 0}, "on_each_pair's_order": {"agree": 0, "disagree": 0, "too_close_to_tell": 6}, "mean_difference": -0.065, "mean_absolute_difference_as_percent_of_the_mean_size": 18.4, "mean_absolute_difference_in_changes_between_members_as_percent_of_their_mean_size": null}}}]}